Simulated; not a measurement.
{"formula": "P2O3", "space_group": "P2_1", "property": "band gap", "method": {"name": "HSE06, without phonons or spin–orbit coupling, but for the values that name the coupling", "program": "dft", "known_error": "In our tests on crystals other than halides to which it gave 4 to 6 eV, HSE06 missed 14 measured band gaps by 0.4 eV on average, nearly always too narrow, and 28 edges of absorption by as much, either way."}, "notes": ["HSE06's band edges were sought on its k-mesh, at points where the ground state's bands lie at or near their edges, and where its own levels pointed to a narrower gap. So a place that symmetry doesn't fix is usually taken from those bands, and is only rough.", "Coordinates of k are in the reciprocal axes of the conventional cell."], "caution": "The crystal's structure or ground state is in some doubt; see the notes after the results.", "structure": {"cell": {"a": 7.962, "b": 4.416, "c": 8.155, "beta": 102.82}, "sites": [["P", "2a", 0.0899, 0, 0.1129], ["P", "2a", 0.1214, 0.5478, 0.5689], ["P", "2a", 0.3793, 0.9051, 0.9291], ["P", "2a", 0.4102, 0.432, 0.387], ["O", "2a", 0.0496, 0.8916, 0.556], ["O", "2a", 0.038, 0.2123, 0.9405], ["O", "2a", 0.2367, 0.5827, 0.4232], ["O", "2a", 0.2687, 0.866, 0.0782], ["O", "2a", 0.442, 0.2538, 0.9586], ["O", "2a", 0.4538, 0.2072, 0.5547]], "relaxed_in": "r²SCAN+rVV10", "starting_structure": "a guess, made by putting other elements into another crystal's structure, and relaxing or resizing it with learned potentials"}, "values": {"band_gap_eV": 4.16, "gap_type": "indirect", "valence_top_at": "Γ", "conduction_bottom_at": "near k = (0.52, 0.21, −0.47)", "least_direct_gap_eV": 4.25, "least_direct_gap_at": "Γ", "band_gap_with_spin_orbit_eV": 4.16}, "ground_state": {"method": "r²SCAN+rVV10", "program": "dft", "energy_above_hull_meV_per_atom": 165, "band_gap_eV": 3.25, "magnetic_order": "none"}, "notes_on_the_results": {"notes": ["Spin–orbit coupling doesn't change the gap in r²SCAN on this structure, and so is taken not to change HSE06's.", "The remaining notes are on the crystal's structure and ground state.", "The crystal's relaxation moved far from the starting structure."]}, "run_times": {"this_property": ["HSE06 single point with band energies (20 atoms, 30 k-points, bands at 6 k-points): 19 s on 16 vCPUs (AMD EPYC).", "r²SCAN single point (20 atoms, 36 k-points): 11 s on 4 vCPUs (AMD EPYC).", "r²SCAN single point (20 atoms, 144 k-points): 11 s on 16 vCPUs (AMD EPYC).", "r²SCAN single point with band energies, 2 runs (20 atoms, 36 k-points): 6 s (bands at 30 k-points) and 17 s (bands at 93 k-points) on 16 vCPUs (AMD EPYC).", "r²SCAN single point with band energies (20 atoms, 36 k-points, bands at 15 k-points): 16 s on 4 vCPUs (AMD EPYC).", "r²SCAN+SOC single point with band energies (20 atoms, 36 k-points, with a search for the band edges over many further k-points): 53 s on 16 vCPUs (AMD EPYC).", "Together these used 30 vCPU-minutes.", "Of these, the runs added for a study of the band edges with spin–orbit coupling (methods run: r²SCAN, r²SCAN+SOC) used 25 vCPU-minutes.", "A calculation may also rest on runs that weren't added for it."]}}